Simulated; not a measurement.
{"material": "Ima2 Ca₂Al₂O₅(010) on P4₂/nmc HfO₂(100)", "family": "junctions of semiconductors and insulators", "design": {"substrate": "HfO2 P4_2/nmc", "film": "Ca2Al2O5", "fit": 1}, "method": "One abrupt interface between two stoichiometric slabs in vacuum, at 0 K, with the film strained to the substrate. Indices are on the axes of each space group's standard setting. Each crystal was relaxed beforehand in r²SCAN+rVV10 in VASP. The learned potential PET-MAD ranked its faces and endings, and with D3 chose the arrangement, and but for magnetic metals and some other magnets set the film's thinning and inner displacements and each slab's far face, which DFT holds as they are. r²SCAN+rVV10 in our DFT code (PAW, 480 eV, dipole correction) relaxed up to 6 Å on each side of the interface, and the same atoms of each slab alone, for up to three pairs of endings. The values are those of the pair with the highest work of separation less the cost of its two cuts, which is the potential's less what the bare slabs gain in DFT. Band edges are those of the unstrained bulk crystals in HSE06, plus any spin–orbit shift from r²SCAN in VASP, lined up by the atoms' potentials in each slab's middle, and followed to the interface along any field there.", "check_against_measurements": {"summary": "The valence offsets were compared with published measurements on 103 pairs, whatever face was measured, and the conduction offsets on 40, many of them derived from measured gaps. They were 0.91 and 0.93 eV off (root mean square). Half of the valence offsets were within 0.38 eV, but 19 missed by over 1 eV, and the worst by 3.9 eV. Sorted afterwards, those with a face that is said to be made neutral by a partly filled plane, or with a warning of a field, did no better than predicting no change, and those with a gap of over 6 eV were about 1.2 eV off. The work and the dipole are unchecked. About a fifth of the library was added after this comparison: most of its magnets, ordered alloys and semimetals, every crystal of over 24 atoms, and those with Pr, Nd or a noble gas.", "properties": {"valence offset": {"bar": "missed, with a mean error in a change of 0.92 eV, against a bar of 0.35 and 1.76 for predicting no change", "least_change_taken_as_resolved": "0.95 eV"}, "conduction offset": {"bar": "missed, with a mean error in a change of 0.70 eV, against a bar of 0.35 and 1.42 for predicting no change", "least_change_taken_as_resolved": "0.95 eV"}}}, "known_limit": "Our DFT code often warns that a k-mesh, which is shifted off Γ, lacks the crystal's symmetry. For 107 bulk crystals with that warning, the HSE06 gaps were within 0.1 eV of VASP's. Its effect on the slabs is untested.", "warnings": ["Nothing tests how far the two crystals would react in time, or whether this interface could be grown. Other faces, endings or oxygen contents can give very different values."], "caution": "Some of these results are doubtful; see the notes after them.", "substrate": {"formula": "HfO2", "space_group": "P4_2/nmc", "lattice_lengths_A": [3.564, 3.564, 5.152], "face": "(100)", "cells_in_the_ending": 1, "outer_planes_before_relaxing": "HfO₂, HfO₂ at 1.8 Å", "on_the_relaxed_bare_face": "each element's outermost atom lies at a depth of 0.0 Å for O and 0.3 Å for Hf", "hse06_gap_eV": 6.3, "r2scan_rvv10_gap_without_spin_orbit_coupling_eV": 5.16, "spin_orbit_coupling_included": true, "bare_ionisation_energy_eV": 7.19, "bare_electron_affinity_eV": 0.88}, "film": {"formula": "Ca2Al2O5", "space_group": "Ima2", "lattice_lengths_A": [14.377, 5.391, 5.214], "face": "(010)", "cells_in_the_ending": 1, "outer_planes_before_relaxing": "O₂, O at 0.6 Å, Ca₂AlO₂ at 1.1 Å, Ca₂Al₂O₂ at 1.5 Å (the cut goes through a plane of O₄, and leaves it partly filled, with O₂)", "on_the_relaxed_bare_face": "each element's outermost atom lies at a depth of 0.0 Å for O, 0.7 Å for Al and 0.8 Å for Ca", "note": "The lattice lengths are the unstrained crystal's, and the bare levels the strained film's.", "hse06_gap_eV": 5.29, "r2scan_rvv10_gap_without_spin_orbit_coupling_eV": 4.25, "spin_orbit_coupling_included": false, "bare_ionisation_energy_eV": 7.15, "bare_electron_affinity_eV": 1.86}, "fit": "1 cell of Ca₂Al₂O₅(010) on 4 of HfO₂(100), with [001] along [001], in 73.5 Å² and 258 atoms; the film is strained by −0.8% and −1.2% in the plane and +0.8% along its normal", "values": {"valence_offset_eV": 0.42, "conduction_offset_eV": -0.6, "work_of_separation_J_per_m2": 2.08, "shortest_distance_across_A": 1.75, "interface_dipole_eV": 0.38, "alignment": "straddling (type I), with the lower conduction edge in Ca₂Al₂O₅ and the higher valence edge in Ca₂Al₂O₅"}, "standard_errors": {}, "definitions": {"valence_offset_eV": "The film's valence edge less the substrate's.", "conduction_offset_eV": "The film's conduction edge less the substrate's.", "work_of_separation_J_per_m2": "The energy to part the interface into two relaxed slabs, with the film still strained.", "shortest_distance_across_A": "The shortest distance between an atom of the substrate and one of the film.", "interface_dipole_eV": "How far joining raises the film's levels against the substrate's, from where a common vacuum level puts them."}, "search": ["the learned potential PET-MAD, with D3's dispersion, relaxed 32 placings, and has a work of separation of 2.13 J/m² for this one", "HfO₂ ends, before relaxing and in one cell of its face, in HfO₂, HfO₂ at 1.8 Å", "Ca₂Al₂O₅ ends, before relaxing and in one cell of its face, in O₂, O at 0.6 Å, Ca₂AlO₂ at 1.1 Å, Ca₂Al₂O₂ at 1.5 Å (the cut goes through a plane of O₄, and leaves it partly filled, with O₂)"], "other_endings": [], "bonding": "shortest distance across 1.75 Å (Al–O, the film's atom first); contacts within 1.17 times their covalent radii and 0.7 Å of both atoms' shortest: Al–O 1.4 per nm² at 1.75 Å, O–Hf 4.1 per nm² at 2.02–2.13 Å, Ca–O 4.1 per nm² at 2.30–2.57 Å", "structure": {"cell_A": [[0.0, 5.152, 0.0], [-14.257, 0.0, 0.0], [0.0, 0.0, 51.84]], "symbols": "Hf O O Hf O O Hf O O Hf O O Hf O O Hf O O Hf O O Hf O O Hf O O Hf O O Hf O O Hf O O Hf O O Hf O O Hf O O Hf O O Hf O O Hf O O Hf O O Hf O O Hf O O Hf O O Hf O O Hf O O Hf O O Hf O O Hf O O Hf O O Hf O O Hf O O Hf O O Hf O O Hf O O Hf O O Hf O O Hf O O Hf O O Hf O O Hf O O Hf O O Hf O O Hf O O Hf O O Hf O O O O O Al O O Ca Ca Al Al Ca Ca O O Al O O O O O O Al O O Ca Ca Al Al Ca Ca O O Al O O O O O O Al O O Ca Ca Al Al Ca Ca O O Al O O O O O O Al O O Ca Ca Al Al Ca Ca O O Al O O O O O O Al O O Ca Ca Al Al Ca Ca O O Al O O O O O O Al O O Ca Ca Al Al Ca Ca O O Al O O O O O O Al O O Ca Ca Al Al Ca Ca O O Al O O O", "substrate_atoms": 132, "positions_from_the_learned_potential_A": [[-10.69, 2.05, 7.06], [-8.91, 0.91, 6.72], [-8.91, 3.34, 6.79], [-8.91, 4.68, 8.33], [-10.69, 0.69, 8.58], [-10.69, 3.31, 8.62], [-10.69, 2.52, 10.55], [-8.91, 1.57, 10.54], [-8.91, 4.14, 10.39], [-8.91, 0.0, 12.23], [-10.69, 1.04, 12.23], [-10.69, 3.61, 12.23], [-10.69, 2.58, 14.01], [-8.91, 1.54, 14.01], [-8.91, 4.11, 14.01], [-8.91, 0.0, 15.79], [-10.69, 1.04, 15.79], [-10.69, 3.61, 15.79], [-10.69, 2.58, 17.57], [-8.91, 1.54, 17.57], [-8.91, 4.11, 17.57], [-8.91, 0.0, 19.36], [-10.69, 1.04, 19.36], [-10.69, 3.61, 19.36], [-10.74, 2.59, 21.15], [-8.91, 1.5, 21.32], [-8.85, 4.1, 21.11], [-8.98, 0.02, 22.91], [-10.86, 0.99, 22.93], [-10.54, 3.6, 22.97], [-10.78, 2.26, 24.69], [-8.84, 1.4, 24.49], [-9.95, 3.98, 25.46], [-7.13, 2.05, 7.06], [-5.35, 0.91, 6.72], [-5.35, 3.34, 6.79], [-5.35, 4.68, 8.33], [-7.13, 0.69, 8.58], [-7.13, 3.31, 8.62], [-7.13, 2.52, 10.55], [-5.35, 1.57, 10.54], [-5.35, 4.14, 10.39], [-5.35, 0.0, 12.23], [-7.13, 1.04, 12.23], [-7.13, 3.61, 12.23], [-7.13, 2.58, 14.01], [-5.35, 1.54, 14.01], [-5.35, 4.11, 14.01], [-5.35, 0.0, 15.79], [-7.13, 1.04, 15.79], [-7.13, 3.61, 15.79], [-7.13, 2.58, 17.57], [-5.35, 1.54, 17.57], [-5.35, 4.11, 17.57], [-5.35, 0.0, 19.36], [-7.13, 1.04, 19.36], [-7.13, 3.61, 19.36], [-7.11, 2.61, 21.15], [-5.33, 1.68, 20.93], [-5.54, 4.2, 21.24], [-5.33, 4.86, 23.17], [-6.89, 1.03, 22.92], [-7.36, 3.65, 23.19], [-6.94, 2.22, 24.63], [-5.18, 1.02, 25.0], [-5.24, 3.5, 24.66], [-3.56, 2.05, 7.06], [-1.78, 0.91, 6.72], [-1.78, 3.34, 6.79], [-1.78, 4.68, 8.33], [-3.56, 0.69, 8.58], [-3.57, 3.31, 8.62], [-3.56, 2.52, 10.55], [-1.78, 1.57, 10.54], [-1.78, 4.14, 10.39], [-1.78, 0.0, 12.23], [-3.56, 1.04, 12.23], [-3.56, 3.61, 12.23], [-3.56, 2.58, 14.01], [-1.78, 1.54, 14.01], [-1.78, 4.11, 14.01], [-1.78, 0.0, 15.79], [-3.56, 1.04, 15.79], [-3.56, 3.61, 15.79], [-3.56, 2.58, 17.57], [-1.78, 1.54, 17.57], [-1.78, 4.11, 17.57], [-1.78, 0.0, 19.36], [-3.56, 1.04, 19.36], [-3.56, 3.61, 19.36], [-3.51, 2.5, 21.03], [-1.76, 1.52, 21.09], [-1.79, 4.11, 21.14], [-1.75, 4.85, 23.1], [-3.59, 0.92, 22.89], [-3.57, 3.53, 22.82], [-3.51, 2.28, 24.41], [-1.91, 1.01, 24.93], [-1.82, 3.51, 24.63], [-0.0, 2.05, 7.06], [-12.48, 0.91, 6.72], [-12.48, 3.34, 6.79], [-12.47, 4.68, 8.33], [-14.26, 0.69, 8.58], [-0.0, 3.31, 8.62], [-14.25, 2.52, 10.55], [-12.47, 1.57, 10.54], [-12.48, 4.14, 10.39], [-12.47, 0.0, 12.23], [0.0, 1.04, 12.23], [0.0, 3.61, 12.23], [0.0, 2.58, 14.01], [-12.47, 1.54, 14.01], [-12.47, 4.11, 14.01], [-12.47, 0.0, 15.79], [0.0, 1.04, 15.79], [0.0, 3.61, 15.79], [0.0, 2.58, 17.57], [-12.47, 1.54, 17.57], [-12.47, 4.11, 17.57], [-12.47, 0.0, 19.36], [0.0, 1.04, 19.36], [0.0, 3.61, 19.36], [-14.25, 2.55, 21.07], [-12.49, 1.6, 21.0], [-12.42, 4.15, 21.2], [-12.48, 4.85, 23.22], [-0.02, 0.88, 23.01], [-0.03, 3.51, 22.9], [-14.24, 2.26, 24.59], [-12.55, 0.98, 24.92], [-12.56, 3.46, 24.67], [-7.06, 2.09, 45.12], [-0.07, 2.09, 45.12], [-3.56, 1.55, 44.8], [-3.56, 3.18, 44.36], [-12.27, 3.75, 44.39], [-9.12, 3.75, 44.39], [-12.7, 0.92, 44.27], [-8.69, 0.93, 44.27], [-14.07, 3.37, 43.94], [-7.32, 3.37, 43.94], [-1.62, 0.93, 44.0], [-5.5, 0.93, 44.01], [-2.02, 3.76, 43.85], [-5.09, 3.76, 43.84], [-10.7, 3.38, 43.72], [-10.69, 1.61, 43.36], [-7.37, 2.3, 42.53], [-14.02, 2.3, 42.53], [-14.1, 4.87, 42.82], [-7.28, 4.87, 42.82], [-10.7, 4.15, 42.12], [-10.69, 0.75, 41.78], [-5.12, 1.08, 41.67], [-2.01, 1.08, 41.67], [-5.6, 3.54, 41.51], [-1.53, 3.54, 41.51], [-7.13, 0.98, 41.33], [-0.0, 0.98, 41.33], [-8.71, 3.54, 41.16], [-12.68, 3.54, 41.16], [-9.16, 1.03, 41.01], [-12.23, 1.03, 41.01], [-3.56, 0.74, 40.95], [-3.57, 4.13, 40.61], [-0.16, 4.82, 40.03], [-6.98, 4.82, 40.03], [-6.97, 2.24, 39.92], [-0.16, 2.24, 39.92], [-3.56, 1.55, 39.36], [-3.56, 3.3, 39.03], [-12.25, 3.63, 38.93], [-9.14, 3.63, 38.93], [-12.73, 0.95, 38.76], [-8.66, 0.94, 38.76], [-0.0, 3.55, 38.62], [-7.13, 3.55, 38.62], [-1.53, 0.94, 38.48], [-5.6, 0.95, 38.49], [-2.01, 3.62, 38.32], [-5.12, 3.63, 38.32], [-10.69, 3.3, 38.22], [-10.69, 1.55, 37.89], [-7.28, 2.26, 37.28], [-14.11, 2.26, 37.28], [-14.11, 4.84, 37.25], [-7.28, 4.84, 37.25], [-10.69, 4.12, 36.65], [-10.69, 0.72, 36.32], [-5.12, 1.05, 36.21], [-2.01, 1.05, 36.21], [-5.6, 3.52, 36.05], [-1.53, 3.51, 36.05], [-7.13, 0.98, 35.91], [-0.0, 0.98, 35.91], [-8.66, 3.52, 35.77], [-12.73, 3.52, 35.77], [-9.14, 1.05, 35.6], [-12.25, 1.05, 35.6], [-3.57, 0.72, 35.5], [-3.56, 4.12, 35.17], [-0.15, 4.84, 34.56], [-6.98, 4.84, 34.56], [-6.98, 2.26, 34.54], [-0.16, 2.26, 34.54], [-3.56, 1.55, 33.93], [-3.56, 3.3, 33.6], [-12.25, 3.63, 33.5], [-9.14, 3.63, 33.5], [-12.73, 0.95, 33.33], [-8.66, 0.94, 33.33], [-0.0, 3.55, 33.19], [-7.13, 3.55, 33.19], [-1.53, 0.94, 33.05], [-5.6, 0.95, 33.05], [-2.01, 3.62, 32.89], [-5.12, 3.63, 32.89], [-10.69, 3.3, 32.79], [-10.69, 1.55, 32.45], [-7.28, 2.23, 31.89], [-14.13, 2.23, 31.92], [-14.07, 4.8, 31.71], [-7.28, 4.81, 31.8], [-10.71, 4.16, 31.23], [-10.73, 0.75, 30.85], [-5.05, 1.04, 30.85], [-2.0, 0.96, 30.77], [-5.58, 3.52, 30.69], [-1.55, 3.55, 30.72], [-7.08, 0.96, 30.49], [-14.18, 1.06, 30.49], [-8.69, 3.52, 30.32], [-12.6, 3.62, 30.03], [-9.17, 1.07, 30.12], [-12.29, 1.12, 30.11], [-3.55, 0.67, 30.05], [-3.58, 4.05, 29.78], [-0.08, 4.91, 28.61], [-6.85, 4.9, 29.07], [-6.9, 2.26, 29.29], [-0.25, 2.36, 29.29], [-3.58, 1.45, 28.42], [-3.67, 3.23, 28.22], [-11.52, 4.14, 28.13], [-8.77, 3.73, 27.99], [-12.51, 0.86, 27.46], [-8.79, 0.95, 27.85], [-0.5, 3.35, 27.91], [-6.97, 3.39, 27.97], [-1.7, 0.77, 27.2], [-5.5, 0.8, 27.37], [-2.19, 3.64, 27.44], [-5.19, 3.62, 27.51], [-10.27, 3.53, 27.11], [-10.59, 1.82, 26.77], [-7.19, 2.13, 26.63], [-14.24, 2.28, 26.65]], "relaxed_positions_A": [[-10.69, 2.05, 7.06], [-8.91, 0.91, 6.72], [-8.91, 3.34, 6.79], [-8.91, 4.68, 8.33], [-10.69, 0.69, 8.58], [-10.69, 3.31, 8.62], [-10.69, 2.52, 10.55], [-8.91, 1.57, 10.54], [-8.91, 4.14, 10.39], [-8.91, 0.0, 12.23], [-10.69, 1.04, 12.23], [-10.69, 3.61, 12.23], [-10.69, 2.58, 14.01], [-8.91, 1.54, 14.01], [-8.91, 4.11, 14.01], [-8.91, 0.0, 15.79], [-10.69, 1.04, 15.79], [-10.69, 3.61, 15.79], [-10.69, 2.58, 17.57], [-8.91, 1.54, 17.57], [-8.91, 4.11, 17.57], [-8.91, 0.0, 19.36], [-10.69, 1.04, 19.36], [-10.69, 3.61, 19.36], [-10.74, 2.58, 21.14], [-8.91, 1.5, 21.31], [-8.85, 4.1, 21.11], [-8.98, 0.01, 22.9], [-10.86, 0.98, 22.91], [-10.54, 3.58, 22.97], [-10.77, 2.24, 24.68], [-8.84, 1.39, 24.47], [-9.93, 3.97, 25.43], [-7.13, 2.05, 7.06], [-5.35, 0.91, 6.72], [-5.35, 3.34, 6.79], [-5.35, 4.68, 8.33], [-7.13, 0.69, 8.58], [-7.13, 3.31, 8.62], [-7.13, 2.52, 10.55], [-5.35, 1.57, 10.54], [-5.35, 4.14, 10.39], [-5.35, 0.0, 12.23], [-7.13, 1.04, 12.23], [-7.13, 3.61, 12.23], [-7.13, 2.58, 14.01], [-5.35, 1.54, 14.01], [-5.35, 4.11, 14.01], [-5.35, 0.0, 15.79], [-7.13, 1.04, 15.79], [-7.13, 3.61, 15.79], [-7.13, 2.58, 17.57], [-5.35, 1.54, 17.57], [-5.35, 4.11, 17.57], [-5.35, 0.0, 19.36], [-7.13, 1.04, 19.36], [-7.13, 3.61, 19.36], [-7.12, 2.6, 21.15], [-5.33, 1.67, 20.93], [-5.52, 4.19, 21.24], [-5.33, 4.86, 23.17], [-6.89, 1.03, 22.9], [-7.37, 3.66, 23.2], [-6.94, 2.2, 24.62], [-5.19, 1.0, 24.99], [-5.25, 3.48, 24.64], [-3.56, 2.05, 7.06], [-1.78, 0.91, 6.72], [-1.78, 3.34, 6.79], [-1.78, 4.68, 8.33], [-3.56, 0.69, 8.58], [-3.57, 3.31, 8.62], [-3.56, 2.52, 10.55], [-1.78, 1.57, 10.54], [-1.78, 4.14, 10.39], [-1.78, 0.0, 12.23], [-3.56, 1.04, 12.23], [-3.56, 3.61, 12.23], [-3.56, 2.58, 14.01], [-1.78, 1.54, 14.01], [-1.78, 4.11, 14.01], [-1.78, 0.0, 15.79], [-3.56, 1.04, 15.79], [-3.56, 3.61, 15.79], [-3.56, 2.58, 17.57], [-1.78, 1.54, 17.57], [-1.78, 4.11, 17.57], [-1.78, 0.0, 19.36], [-3.56, 1.04, 19.36], [-3.56, 3.61, 19.36], [-3.51, 2.51, 21.03], [-1.76, 1.53, 21.07], [-1.78, 4.11, 21.14], [-1.75, 4.84, 23.11], [-3.59, 0.93, 22.88], [-3.56, 3.54, 22.83], [-3.51, 2.27, 24.41], [-1.91, 0.99, 24.92], [-1.81, 3.49, 24.63], [-0.0, 2.05, 7.06], [-12.48, 0.91, 6.72], [-12.48, 3.34, 6.79], [-12.47, 4.68, 8.33], [-14.26, 0.69, 8.58], [-0.0, 3.31, 8.62], [-14.25, 2.52, 10.55], [-12.47, 1.57, 10.54], [-12.48, 4.14, 10.39], [-12.47, 0.0, 12.23], [0.0, 1.04, 12.23], [0.0, 3.61, 12.23], [0.0, 2.58, 14.01], [-12.47, 1.54, 14.01], [-12.47, 4.11, 14.01], [-12.47, 0.0, 15.79], [0.0, 1.04, 15.79], [0.0, 3.61, 15.79], [0.0, 2.58, 17.57], [-12.47, 1.54, 17.57], [-12.47, 4.11, 17.57], [-12.47, 0.0, 19.36], [0.0, 1.04, 19.36], [0.0, 3.61, 19.36], [-14.26, 2.55, 21.07], [-12.49, 1.6, 21.0], [-12.42, 4.15, 21.2], [-12.48, 4.83, 23.22], [-0.02, 0.88, 22.99], [-0.03, 3.51, 22.91], [-14.23, 2.24, 24.58], [-12.55, 0.96, 24.91], [-12.55, 3.44, 24.67], [-7.06, 2.09, 45.12], [-0.07, 2.09, 45.12], [-3.56, 1.55, 44.81], [-3.56, 3.18, 44.37], [-12.27, 3.75, 44.39], [-9.12, 3.76, 44.39], [-12.7, 0.92, 44.27], [-8.69, 0.93, 44.27], [-14.07, 3.37, 43.94], [-7.32, 3.37, 43.94], [-1.62, 0.93, 44.01], [-5.5, 0.93, 44.01], [-2.02, 3.76, 43.85], [-5.09, 3.76, 43.84], [-10.7, 3.38, 43.72], [-10.7, 1.61, 43.36], [-7.37, 2.3, 42.53], [-14.02, 2.3, 42.53], [-14.1, 4.87, 42.82], [-7.28, 4.87, 42.82], [-10.7, 4.15, 42.12], [-10.69, 0.75, 41.78], [-5.12, 1.08, 41.67], [-2.01, 1.08, 41.67], [-5.6, 3.54, 41.52], [-1.53, 3.54, 41.51], [-7.13, 0.98, 41.33], [-0.0, 0.98, 41.33], [-8.71, 3.54, 41.16], [-12.68, 3.54, 41.16], [-9.16, 1.03, 41.01], [-12.23, 1.03, 41.01], [-3.57, 0.74, 40.95], [-3.57, 4.13, 40.61], [-0.16, 4.82, 40.03], [-6.98, 4.82, 40.03], [-6.97, 2.24, 39.92], [-0.16, 2.24, 39.92], [-3.56, 1.55, 39.37], [-3.56, 3.3, 39.03], [-12.25, 3.63, 38.93], [-9.14, 3.63, 38.93], [-12.73, 0.95, 38.77], [-8.66, 0.94, 38.77], [-0.0, 3.55, 38.63], [-7.13, 3.55, 38.63], [-1.53, 0.94, 38.49], [-5.6, 0.95, 38.49], [-2.01, 3.62, 38.32], [-5.12, 3.63, 38.32], [-10.69, 3.3, 38.22], [-10.69, 1.55, 37.89], [-7.28, 2.26, 37.28], [-14.11, 2.26, 37.28], [-14.11, 4.84, 37.26], [-7.28, 4.84, 37.26], [-10.69, 4.12, 36.65], [-10.69, 0.72, 36.32], [-5.12, 1.05, 36.22], [-2.01, 1.05, 36.22], [-5.6, 3.52, 36.05], [-1.53, 3.51, 36.05], [-7.13, 0.98, 35.91], [-0.0, 0.98, 35.91], [-8.66, 3.52, 35.77], [-12.73, 3.52, 35.77], [-9.14, 1.05, 35.61], [-12.25, 1.05, 35.6], [-3.57, 0.72, 35.5], [-3.57, 4.12, 35.17], [-0.16, 4.84, 34.57], [-6.98, 4.84, 34.56], [-6.98, 2.26, 34.54], [-0.16, 2.26, 34.54], [-3.56, 1.55, 33.93], [-3.56, 3.3, 33.6], [-12.25, 3.63, 33.5], [-9.14, 3.63, 33.5], [-12.73, 0.95, 33.33], [-8.66, 0.94, 33.33], [-0.0, 3.55, 33.2], [-7.13, 3.55, 33.19], [-1.53, 0.94, 33.06], [-5.6, 0.95, 33.06], [-2.01, 3.62, 32.89], [-5.12, 3.63, 32.89], [-10.69, 3.3, 32.79], [-10.69, 1.55, 32.46], [-7.28, 2.23, 31.89], [-14.13, 2.23, 31.92], [-14.07, 4.8, 31.69], [-7.28, 4.81, 31.79], [-10.71, 4.15, 31.23], [-10.73, 0.75, 30.85], [-5.04, 1.04, 30.84], [-1.99, 0.95, 30.76], [-5.58, 3.51, 30.69], [-1.56, 3.55, 30.72], [-7.07, 0.96, 30.48], [-14.19, 1.06, 30.5], [-8.69, 3.52, 30.32], [-12.6, 3.62, 30.02], [-9.17, 1.08, 30.11], [-12.29, 1.12, 30.11], [-3.55, 0.67, 30.04], [-3.58, 4.05, 29.77], [-0.08, 4.9, 28.59], [-6.84, 4.89, 29.06], [-6.9, 2.26, 29.28], [-0.25, 2.35, 29.29], [-3.58, 1.45, 28.41], [-3.67, 3.23, 28.21], [-11.51, 4.13, 28.12], [-8.76, 3.73, 27.98], [-12.5, 0.87, 27.48], [-8.79, 0.95, 27.86], [-0.5, 3.35, 27.9], [-6.96, 3.39, 27.96], [-1.69, 0.77, 27.2], [-5.5, 0.8, 27.37], [-2.19, 3.62, 27.43], [-5.19, 3.62, 27.49], [-10.27, 3.53, 27.09], [-10.59, 1.82, 26.76], [-7.19, 2.12, 26.62], [-14.23, 2.27, 26.64]], "largest_force_eV_per_A": 0.014}, "notes_on_the_results": {"warnings": ["Ca₂Al₂O₅'s bare levels, and so the dipole, are those of its partly filled plane, and may be far from a real surface's. So may the line-up, where the crystals hardly bond.", "The joined cell has rearranged, moving an atom of O in HfO₂ by 1.3 Å, and another search could end elsewhere.", "The crystals have begun to react or mix, and the values include that. These atoms have lost at least half of their shortest bonds to their own crystal, and are bonded to the other: 1 O of HfO₂ (from Hf to Al)."]}, "run_times": ["structure search with the learned potential PET-MAD and D3 (258 atoms): 880 s on 16 vCPUs (AMD EPYC).", "r²SCAN+rVV10 potentials and edges of a bulk crystal in our DFT code, 2 runs (6 to 18 atoms): 4 to 8 s each on 16 vCPUs (AMD EPYC).", "HSE06 band edges of a bulk crystal in our DFT code, 2 runs (6 to 18 atoms): 7 to 14 s each on 16 vCPUs (AMD EPYC).", "r²SCAN+rVV10 relaxation of a slab in our DFT code, 3 runs (126 to 258 atoms): 107 to 1,327 s each on 16 vCPUs (AMD EPYC).", "r²SCAN+rVV10 single point of a slab in our DFT code, 3 runs (126 to 258 atoms): 49 to 454 s each on 16 vCPUs (AMD EPYC, Intel Xeon)."]}